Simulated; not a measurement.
{"reaction": "WCl6 + CH3SH → W(CH3S)Cl5 + HCl", "what": "Protolysis in the gas: the CH3S of CH3SH takes the place of Cl on W, and that leaves with its H.", "about": "One reaction of two uncharged molecules in the gas. The first is a precursor for atomic layer or chemical vapour deposition, a fragment of one or the product of its earlier exchanges, and the other a co-reactant, etchant, by-product or radical that it may meet. Such reactions run where doses overlap, and are only analogues of those on a surface. The reaction was listed by rule, so the same pair may react faster in another way, and its molecules may never have been made. Each is taken as a monomer, though some, such as BH3 and many of Al's, dimerise. Formulas show which atoms are joined, and no multiple bonds.", "method": {"program": "PySCF 2.15.1, in Gaussian basis sets with density fitting. Elements beyond Kr have scalar-relativistic core potentials, and lighter ones no relativity.", "search": "The learned potential OrbMol-v2 searched each molecule's shapes, conformers and spins. It sought the path from random guesses with the bonds half made, and by drawing the free molecules together, and followed each saddle down on both sides. Isomers of one complex are taken to interconvert freely.", "structures": "The lowest few forms of each molecule and the lowest path's saddles were relaxed in ωB97X-D3(BJ), in def2-TZVP with def2-SVP on C and H. So were that path's intermediates, and the reactants' complex and the deepest one where the potential binds them by over 34 kJ/mol, in one whole spin. That functional also gave the harmonic vibrations (by finite differences), the dipoles, the Mayer bond orders and the Hirshfeld charges, whose free atoms are spherical, spin-restricted Hartree–Fock ones. A structure that is marked as repeated is ωB97X-V's instead, as are its vibrations.", "energies": "Single points on those structures in def2-TZVPD, with no counterpoise correction. ωB97M-V is the main method, and each molecule has the spin that is lowest in it. Open shells are unrestricted, and so is a singlet saddle, pair's complex or molecule with a partly filled d shell, where ωB97X-D3(BJ) finds that lower. Those states were tested for stability only in that functional, from which the others start. The d⁰ molecules of Cr, Ru and Os were tested too, unless a doubt says otherwise, but are taken as open shells only where all four functionals prefer that by 8 kJ/mol or more, since exact exchange favours it. Other singlet molecules are restricted and untested. r²SCAN has no exact exchange, and usually puts barriers too low. Spin–orbit coupling is left out, but for the levels of free O, OH and halogen atoms, which are from separate first-order PBE0 runs in our DFT code.", "CCSD(T)": "On restricted Hartree–Fock orbitals with a frozen core, in def2-TZVPP, plus MP2's change on going to def2-QZVPP. It isn't extrapolated to a complete basis. Transition metals' outer s and p shells, and the d shells of Ga to Br and In to I, are correlated in these valence bases with no counterpoise correction, which overbinds their saddles and complexes (by up to 26 kJ/mol, or 39%, in a few tests in MP2).", "thermal_terms": "Ideal gases at 1 bar, of rigid rotors with unscaled harmonic vibrations, each in one conformer. The entropy of modes under about 100 cm⁻¹ is damped by Grimme's formula. All the methods share these terms.", "rates": "Transition-state theory from the free reactants over each saddle, with Eckart's tunnelling. That is in series with their meeting, as hard spheres 5 Å across, and with the products' parting, by detailed balance with such a meeting (or for a single product, with its falling apart at kT/h). They're forward rates, in the limit of high pressure, with any complex in a steady state. An error of 10 kJ/mol changes one eightfold at 300 °C. The shared entropies' error can be tenfold too, and isn't in the spread."}, "known_errors": ["Against measurements on small molecules, ωB97M-V missed three of our five marks. Its reaction enthalpies are off by 7 kJ/mol on average (8%) in 27 cases with no transition metal, which passed, and by 20 (24%) in 14 with one, which missed. Its 16 rates of abstraction are off threefold on average, which passed. Its 12 other rates are off twentyfold, and their changes between like cases by 106%, which missed. The worst are its only two of transition metals: Ti(NMe2)4 with NH3 is ten million times too slow, for no known reason, and Fe(CO)4 with H2, which changes spin, 20,000 times too fast. Its 20 activation energies are off by 7 kJ/mol (42%), which missed. In that order CCSD(T), which lacks that Ti case, is off by 6%, 16%, elevenfold, eightfold and 21%. Four more cases have no calculated rate. Nearly all the rates are of silanes and germanes, and none is of Mo, W, Ru, Rh or Ir, nor of an exchange between centres, a silylation, an addition to an oxo or a transfer of O.", "In 47 random cases with a rate, most of them small, a separate search from other random starts gave one over ten times higher in 1 (2%), by 300,000 times, and over ten times lower in 2.", "DFT refines only the potential's lowest saddle for a stage, unless that fails. "], "molecules": {"WCl6": {"spin": "singlet", "reacting_bonds": ["W–Cl 2.27 Å, order 1.17"], "charges_e": ["W +0.57"], "dipole_D": 0.01, "symmetry_number": 24}, "CH3SH": {"spin": "singlet", "reacting_bonds": ["H–S 1.34 Å, order 0.98"], "dipole_D": 1.59, "symmetry_number": 1}, "W(CH3S)Cl5": {"spin": "singlet", "reacting_bonds": ["W–S 2.31 Å, order 1.35"], "charges_e": ["W +0.52"], "dipole_D": 3.36, "symmetry_number": 1}, "HCl": {"spin": "singlet", "reacting_bonds": ["H–Cl 1.28 Å, order 0.99"], "dipole_D": 1.26, "symmetry_number": 1}}, "reaction_enthalpy_at_298_K_kJ_mol": {"ωB97M-V": 1.9, "PW6B95-D3(BJ)": -1.3, "PBE0-D3(BJ)": -1.6, "r²SCAN-D4": 5.8, "CCSD(T)": -10.7, "range": "16.5 kJ/mol, of values near zero", "signs": "differ"}, "of_which_zero_point_kJ_mol": -3.1, "reaction_entropy_at_298_K_J_mol_K": 2.0, "ωB97M-V_reaction_free_energy_at_1_bar_kJ_mol": {"100 °C": 1.3, "200 °C": 1.2, "300 °C": 1.0, "400 °C": 0.7}, "paths": [{"whole_spin": "singlet", "tries": 192, "path": "The lowest found. A lower one may exist.", "stages": [{"repeated": "So it was repeated in ωB97X-V, which gave any structure and vibrations here. ", "saddle_between": "the reactants' complex and the products' complex, by descents in DFT", "imaginary_mode_cm-1": "507i", "enthalpy_over_the_free_reactants_at_298_K_kJ_mol": {"ωB97M-V": 80.5, "PW6B95-D3(BJ)": 77.6, "PBE0-D3(BJ)": 72.0, "r²SCAN-D4": 77.9, "CCSD(T)": 80.6, "range": "8.6 kJ/mol, 11% of their mean size", "signs": "agree"}, "of_which_zero_point_kJ_mol": -3.8, "entropy_at_298_K_J_mol_K": -160.7, "parting": ["W–Cl 2.94 Å, order 0.46", "H–S 1.70 Å, order 0.37"], "forming": ["W–S 2.55 Å, order 0.83", "H–Cl 1.46 Å, order 0.57"], "charge_on_the_first_reactants_atoms_e": -0.09, "structure_Å": "W 0.00 0.00 0.00; Cl 1.28 1.51 -1.10; Cl -1.98 0.68 -0.95; Cl -0.70 2.59 1.21; Cl 0.05 -1.24 -1.94; Cl -1.31 -0.55 1.80; Cl 1.16 -1.92 0.63; C 1.41 0.09 3.31; H 1.38 -1.01 3.22; H 2.27 0.37 3.94; H 0.48 0.47 3.75; S 1.72 0.83 1.70; H 0.59 2.09 1.70"}]}], "rates": {"°C": [100, 200, 300, 400], "log10_rate_constant_cm3_per_molecule_and_s": {"ωB97M-V": [-26.0, -23.4, -21.7, -20.4], "PW6B95-D3(BJ)": [-25.6, -23.1, -21.4, -20.2], "PBE0-D3(BJ)": [-24.8, -22.5, -20.9, -19.8], "r²SCAN-D4": [-25.6, -23.1, -21.5, -20.3], "CCSD(T)": [-26.0, -23.4, -21.7, -20.5], "range": [1.2, 0.9, 0.8, 0.7]}, "ωB97M-V_log10_chance_per_collision": [-16.5, -14.0, -12.3, -11.1], "ωB97M-V_limited_at_300_°C_by": "a saddle", "ωB97M-V_tunnelling_factor_at_the_highest_saddle": [1.2, 1.1, 1.1, 1.1]}, "run_times": ["search over shapes, conformers and spins, with the learned potential OrbMol-v2, 4 runs (2 to 11 atoms): 10 to 45 s each on 4 vCPUs (AMD EPYC).", "ωB97X-D3(BJ) relaxations and vibrations, and single points in four functionals, in PySCF, 2 runs (7 to 11 atoms): 543 to 2,463 s each on 8 vCPUs (AMD EPYC).", "ωB97X-D3(BJ) relaxations and vibrations, and single points in four functionals, in PySCF, 2 runs (2 to 6 atoms): 8 to 39 s each on 4 vCPUs (AMD EPYC).", "search for a reaction's path, with the learned potential OrbMol-v2, 2 runs (13 atoms): 275 to 515 s each on 16 vCPUs (AMD EPYC).", "ωB97X-D3(BJ) saddle search and vibrations, and single points in four functionals, in PySCF (13 atoms): 10,683 s on 16 vCPUs (Intel Xeon).", "ωB97X-V saddle search and vibrations, and single points in four functionals, in PySCF (13 atoms): 3,370 s on 32 vCPUs (AMD EPYC).", "CCSD(T) in a triple-zeta basis, and MP2 in that and a quadruple-zeta one, in PySCF, 2 runs (11 to 13 atoms): 4,015 to 6,352 s each on 32 vCPUs (AMD EPYC).", "CCSD(T) in a triple-zeta basis, and MP2 in that and a quadruple-zeta one, in PySCF (7 atoms): 1,409 s on 16 vCPUs (AMD EPYC).", "CCSD(T) in a triple-zeta basis, and MP2 in that and a quadruple-zeta one, in PySCF, 2 runs (2 to 6 atoms): 4 to 28 s each on 4 vCPUs (AMD EPYC)."]}